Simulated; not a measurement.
{"subject": "Segregation of Zn to the Σ7 (321)[-111] symmetric tilt boundary of Mo (bcc)", "series": ["Guests at the Σ7 (321)[-111] symmetric tilt boundary of Mo (bcc), in which the guest changes", "Zn at the grain boundaries of Mo (bcc), in which the boundary changes", "Zn at the Σ7 (321)[-111] symmetric tilt boundary of bcc metals, in which the host changes"], "method": "Plane-wave PAW r²SCAN, at a cutoff of 450 eV, with no spin–orbit coupling, zero-point energy or entropy. The periodic cell has 150 sites and one guest for every 0.93 nm² of the boundary, 9.3 Å from its images. Its size is fixed, and its second boundary, whose atoms are held, is 12.9 Å away. The learned potential PET-MAD proposed forms at the boundary from 24 starts. r²SCAN relaxed 7 of those forms, mostly the likeliest to be lowest. The perfect crystal, in a cell of 128 sites, was searched likewise. The starts had the guest both on sites and in holes, and an atom that it replaces goes to the perfect crystal. A guest beside a vacancy wasn't tried, and a large one may lie lower there. Relaxations ran to 0.015 eV/Å, looser than the program's default, on 4 k-points with a Gaussian smearing of 0.25 eV. Each energy is a single point on 26 k-points, at a smearing of 0.15 eV, with a search for lower electronic states, extrapolated to no smearing. In those the program solves a few k-points and interpolates to the rest, which isn't its default, and the search's trials take a coarser mesh. The other cells' meshes are about as dense. The other methods are such single points on r²SCAN's lowest structures, scaled to their own volume of Mo: PBEsol (300 eV, lengths × 0.9932) and RPBE (300 eV, lengths × 1.008). Neighbours are an element's atoms up to 1.25 times as far as its nearest. A segregation energy is a form's energy less that of the guest's lowest form in the perfect crystal, so a negative one means that the boundary binds it. Whether the guest would dissolve or precipitate isn't tested.", "known_errors": "In our tests on 14 cases in metals, twice the area moved the lowest segregation energy by 0.04 eV on average (6% of the mean size, and at most 0.20 eV), and the change in the work of separation by 0.05 eV on average (5% of the mean size, and at most 0.39 eV). Harder searches on other potentials found a form over 0.05 eV lower, in the bulk or at the boundary, in none of 40 random cases, and on the faces in 1 of 40.", "lab_check": "This sort missed its lab check, of segregation energies in metals. Differences between guests' enthalpies in one metal were off by 0.43 eV, or 139% of their measured size. The median of three of our higher-energy boundaries stood for a polycrystal. Ours is the lowest site's energy at 0 K, while a measurement is made hot, and averages over many sites.", "clean_boundary": {"method": "r²SCAN", "crystal": "bcc", "sigma": 7, "disorientation_deg": 38.21, "energy_J_m2": 1.988, "excess_volume_A": 0.24, "work_of_separation_J_m2": 4.53, "roomiest_hole_radius_A": 2.08, "roomiest_hole_radius_in_the_bulk_A": 1.76, "repeat_in_coincidence_cells": 1, "found_by": "A search of 2,444 trials on interatomic potentials, ranked by the learned PET-MAD, varied the grains' slide, the boundary's number of atoms and its repeat, at the crystal's composition. r²SCAN relaxed the lowest candidates, and this is the lowest of those that ended soundly, or the simplest that ties with it."}, "in_the_perfect_crystal": [{"form": "in place of Mo", "r²SCAN": {"site_without_the_guest": {"neighbours": "14 Mo at a mean 2.91 Å", "Voronoi_volume_A3": 15.6}, "guest_to_neighbours_A": {"Mo": [2.76, 2.76, 2.76, 2.76, 2.76, 2.76, 2.76, 2.76, 3.11, 3.11, 3.11, 3.11, 3.11, 3.11]}, "guest_Voronoi_volume_A3": 15.9, "largest_move_of_the_host_A": 0.04, "guest_Bader_charge_e": -0.15}}], "at_the_boundary": [{"form": "in place of Mo, 0.5 Å from the plane (the tightest site)", "such_places_per_nm2": 5.38, "r²SCAN": {"site_without_the_guest": {"neighbours": "11 Mo at a mean 2.80 Å", "Voronoi_volume_A3": 15.5}, "guest_to_neighbours_A": {"Mo": [2.55, 2.57, 2.65, 2.71, 2.74, 2.75, 2.76, 2.85, 2.94, 3.01, 3.03, 3.14]}, "guest_Voronoi_volume_A3": 15.3, "largest_move_of_the_host_A": 0.12, "guest_Bader_charge_e": -0.35, "segregation_energy_eV": -0.7}}, {"form": "in place of Mo, 1.8 Å from the plane", "such_places_per_nm2": 5.38, "r²SCAN": {"site_without_the_guest": {"neighbours": "11 Mo at a mean 2.80 Å", "Voronoi_volume_A3": 15.7}, "guest_to_neighbours_A": {"Mo": [2.56, 2.57, 2.69, 2.7, 2.71, 2.72, 2.77, 2.81, 2.96, 2.96, 2.99]}, "guest_Voronoi_volume_A3": 15.3, "largest_move_of_the_host_A": 0.14, "guest_Bader_charge_e": -0.32, "segregation_energy_eV": -0.6}}, {"form": "in place of Mo, 0.8 Å from the plane", "such_places_per_nm2": 5.38, "r²SCAN": {"site_without_the_guest": {"neighbours": "13 Mo at a mean 2.92 Å", "Voronoi_volume_A3": 16.4}, "guest_to_neighbours_A": {"Mo": [2.68, 2.76, 2.77, 2.79, 2.8, 2.81, 2.82, 2.83, 3.06, 3.08, 3.1, 3.17, 3.29]}, "guest_Voronoi_volume_A3": 16.6, "largest_move_of_the_host_A": 0.1, "guest_Bader_charge_e": -0.23, "segregation_energy_eV": -0.33}}, {"form": "in place of Mo, 2.0 Å from the plane", "such_places_per_nm2": 5.38, "r²SCAN": {"site_without_the_guest": {"neighbours": "13 Mo at a mean 2.88 Å", "Voronoi_volume_A3": 15.7}, "guest_to_neighbours_A": {"Mo": [2.64, 2.69, 2.74, 2.75, 2.76, 2.77, 2.82, 2.83, 2.96, 3.01, 3.07, 3.08, 3.24]}, "guest_Voronoi_volume_A3": 15.8, "largest_move_of_the_host_A": 0.17, "guest_Bader_charge_e": -0.2, "segregation_energy_eV": -0.29}}, {"form": "in place of Mo, 0.9 Å from the plane (the roomiest site)", "such_places_per_nm2": 5.38, "r²SCAN": {"site_without_the_guest": {"neighbours": "12 Mo at a mean 2.96 Å", "Voronoi_volume_A3": 18.0}, "guest_to_neighbours_A": {"Mo": [2.74, 2.76, 2.79, 2.8, 2.82, 2.95, 2.96, 3.04, 3.11, 3.17, 3.34, 3.35, 3.36]}, "guest_Voronoi_volume_A3": 18.4, "largest_move_of_the_host_A": 0.13, "guest_Bader_charge_e": -0.11, "segregation_energy_eV": -0.14}}, {"form": "in place of Mo, 2.9 Å from the plane", "such_places_per_nm2": 5.38, "r²SCAN": {"site_without_the_guest": {"neighbours": "13 Mo at a mean 2.88 Å", "Voronoi_volume_A3": 15.5}, "guest_to_neighbours_A": {"Mo": [2.64, 2.67, 2.69, 2.71, 2.77, 2.81, 2.82, 2.93, 2.96, 2.99, 3.06, 3.06, 3.25]}, "guest_Voronoi_volume_A3": 15.7, "largest_move_of_the_host_A": 0.08, "guest_Bader_charge_e": -0.17, "segregation_energy_eV": -0.13}}], "lowest_form": {"segregation_energy_eV": {"r²SCAN": -0.7, "PBEsol": -0.63, "RPBE": -0.56}, "agreement": "The methods agree on the sign. In r²SCAN, PBEsol and RPBE the boundary binds the guest. They span 0.14 eV, or 20% of the largest."}, "cohesion": {"method": "The cell is parted at the weakest cut that was found for the clean boundary (others may be as weak) by 13 Å of vacuum, with a dipole correction, and relaxed. The change in the work of separation is the guest's energy on the faces less that in its lowest form at the boundary (Rice and Wang's measure), so a positive one strengthens it and a negative one embrittles it. This is ideal brittle parting, with no plasticity, and it matters only as far as the guest gathers there. r²SCAN relaxed 3 of the potential's forms on the faces.", "lab_check": "This sort passed its lab check, of the sign of a guest's effect on cohesion in metals. Most of those measurements are loose, and the size of the change is unchecked.", "with_the_guest_in_its_lowest_form_on_or_just_under_either_face": {"form": "in place of Mo, in the outermost plane of a face", "r²SCAN": {"site_without_the_guest": {"neighbours": "8 Mo at a mean 2.80 Å"}, "guest_to_neighbours_A": {"Mo": [2.67, 2.73, 2.76, 2.81, 2.83, 3.03, 3.06, 3.07]}, "largest_move_of_the_host_A": 0.09, "guest_Bader_charge_e": -0.27, "change_in_work_function_eV": 0.05, "segregation_energy_eV": -1.4}, "change_in_work_of_separation_eV_per_guest": {"r²SCAN": -0.7, "PBEsol": -0.75, "RPBE": -0.81}, "at_this_coverage": {"r²SCAN": {"J_m2": -0.12, "percent_of_the_clean_work": -2.7}}, "agreement": "The methods agree on the sign. In r²SCAN, PBEsol and RPBE it lowers the work of separation of the boundary. They span 0.11 eV, or 14% of the largest."}, "with_the_guest_left_where_that_cut_finds_it": "the same form"}, "structure": {"about": "The lowest form at the boundary, relaxed in r²SCAN, in Å, from the guest outwards. The boundary is normal to z.", "cell": [[7.276, 6.806, 0.0], [-6.367, 6.806, 0.0], [0.0, 0.0, 25.746]], "atoms": "Zn 0.00 0.00 0.00; Mo -1.01 -0.21 -2.33; Mo -0.93 -0.53 2.34; Mo 0.95 2.00 1.47; Mo 2.71 0.02 -0.03; Mo 0.99 -2.54 0.27; Mo 0.93 2.25 -1.28; Mo -2.76 0.00 -0.03; Mo 1.69 -0.20 -2.29; Mo 1.78 -0.51 2.28; Mo -1.78 1.94 1.45; Mo -1.75 -2.44 0.34; Mo -1.80 2.22 -1.30; Mo -0.04 -2.61 -2.93; Mo -0.01 -2.91 3.06; Mo 0.01 1.45 3.97; Mo -0.05 1.81 -3.86; Mo 0.04 4.30 0.37; Mo -3.64 -0.54 2.33; Mo -3.72 -0.20 -2.35; Mo 3.65 1.99 1.46; Mo 3.68 -2.51 0.36; Mo 3.64 2.26 -1.32; Mo 2.69 -2.61 -2.88; Mo -2.77 -2.61 -2.91; Mo 0.86 -0.65 -4.72; Mo -0.92 -4.57 -1.34; Mo 0.92 -0.99 4.79; Mo -2.72 1.46 3.95; Mo 2.73 -2.92 3.04; Mo 2.74 1.45 3.96; Mo -0.92 3.89 3.06; Mo -2.74 -2.92 3.06; Mo 4.46 -0.20 -2.33; Mo 2.68 1.81 -3.86; Mo -2.76 1.82 -3.87; Mo 1.82 -4.57 -1.32; Mo -0.91 -4.82 1.46; Mo 4.54 -0.53 2.32; Mo -1.86 -0.65 -4.74; Mo 2.78 4.31 0.36; Mo -4.54 1.97 1.46; Mo -0.95 4.20 -2.89; Mo -1.81 -1.00 4.81; Mo 1.81 3.89 3.07; Mo 1.78 4.20 -2.91; Mo 5.43 0.01 -0.03; Mo -5.50 0.02 -0.03; Mo 3.58 -0.65 -4.71; Mo 3.63 -0.99 4.78; Mo 0.87 -4.99 -3.88; Mo -0.96 -3.06 -5.52; Mo 1.77 -3.06 -5.51; Mo -0.96 1.32 -6.38; Mo -1.86 -4.99 -3.87; Mo -0.91 0.95 6.47; Mo 0.90 3.39 5.62; Mo -4.59 -0.64 -4.73; Mo -0.91 -3.41 5.62; Mo -4.54 -0.99 4.80; Mo 0.92 -5.35 3.96; Mo 0.85 3.75 -5.51; Mo 1.77 1.32 -6.38; Mo 0.91 6.28 2.32; Mo 1.82 0.95 6.48; Mo -1.83 3.39 5.61; Mo 1.82 -3.41 5.61; Mo -6.44 -0.20 -2.34; Mo -1.81 -5.36 3.96; Mo -1.87 3.75 -5.51; Mo -3.69 -3.06 -5.52; Mo -0.04 -1.12 -7.24; Mo -3.64 0.94 6.47; Mo -3.68 1.32 -6.38; Mo 0.00 -1.49 7.34; Mo 3.63 3.39 5.62; Mo 0.00 5.81 4.80; Mo -0.05 6.16 -4.73; Mo 2.68 -1.12 -7.24; Mo -2.77 -1.12 -7.24; Mo 4.49 1.32 -6.38; Mo 4.55 0.95 6.48; Mo 2.73 -1.49 7.34; Mo -2.73 -1.48 7.35; Mo -0.05 -5.49 -6.39; Mo -0.01 2.91 8.13; Mo -0.06 3.27 -8.06; Mo 0.00 -5.86 6.48; Mo 0.86 -3.54 -8.06; Mo 0.85 0.83 -8.90; Mo -1.87 -3.54 -8.06; Mo 0.89 0.44 8.99; Mo 2.72 2.91 8.13; Mo 0.90 -3.90 8.13; Mo -2.74 2.91 8.13; Mo 2.67 3.27 -8.06; Mo 5.41 -1.12 -7.24; Mo -0.92 5.32 7.34; Mo -1.88 0.83 -8.90; Mo -2.78 3.27 -8.06; Mo -5.51 -1.12 -7.24; Mo -1.84 0.44 8.99; Mo -1.83 -3.90 8.13; Mo 1.81 5.32 7.35; Mo 3.58 0.83 -8.90; Mo 3.62 0.44 8.99; Mo -0.94 -1.60 -9.80; Mo -4.60 0.83 -8.90; Mo 1.78 -1.60 -9.80; Mo -4.57 0.44 8.99; Mo -0.94 -1.94 9.96; Mo 1.79 -1.94 9.96; Mo -3.67 -1.60 -9.80; Mo -0.97 -5.98 -8.90; Mo -3.66 -1.94 9.96; Mo -0.90 2.45 10.52; Mo 4.51 -1.60 -9.80; Mo -0.95 2.82 -10.54; Mo 1.83 2.45 10.52; Mo 6.35 0.44 8.99; Mo 1.77 2.82 -10.54; Mo 4.52 -1.94 9.96; Mo 0.88 4.86 9.96; Mo 0.87 5.20 -9.80; Mo -0.04 -3.99 -10.54; Mo 0.01 -4.36 10.52; Mo -3.62 2.45 10.52; Mo -0.04 0.33 -11.39; Mo -3.68 2.82 -10.54; Mo -0.06 0.03 11.56; Mo -2.77 -3.99 -10.54; Mo -2.72 -4.36 10.52; Mo 2.69 0.33 -11.39; Mo -2.77 0.33 -11.39; Mo 2.67 0.03 11.56; Mo -2.79 0.03 11.56; Mo 5.42 0.33 -11.39; Mo -5.50 0.33 -11.39; Mo 0.84 -2.00 -12.50; Mo 5.40 0.03 11.56; Mo -1.89 -2.00 -12.50; Mo -5.52 0.03 11.56; Mo 0.90 2.29 12.84; Mo 3.57 -2.00 -12.50; Mo -1.83 2.29 12.84; Mo -0.07 4.81 -12.50; Mo -4.62 -2.00 -12.50; Mo 3.63 2.29 12.84; Mo -0.92 -4.52 12.84; Mo 1.81 -4.51 12.84"}, "run_times": ["relaxations with the learned potential PET-MAD, which propose the guest's sites, 3 runs (128 to 150 atoms): 49 to 169 s each on 16 vCPUs (AMD EPYC, Intel Xeon).", "r²SCAN relaxation, 14 runs (128 to 151 atoms): 177 to 1,243 s each on 8 vCPUs (AMD EPYC, Intel Xeon).", "r²SCAN single point, with a search for lower electronic states, in the DFT code, 7 runs (128 to 150 atoms): 340 to 1,816 s each on 16 vCPUs (AMD EPYC, Intel Xeon).", "r²SCAN single point, with a search for lower electronic states, in the DFT code, 3 runs (128 to 150 atoms): 36 to 58 s each on one H200.", "PBEsol stresses of the perfect crystal, for its lattice, in the DFT code (1 atoms): 5 s on 16 vCPUs (AMD EPYC).", "PBEsol single point, with a search for lower electronic states, in the DFT code, 3 runs (128 to 150 atoms): 22 to 25 s each on one H200.", "PBEsol single point, with a search for lower electronic states, in the DFT code (128 atoms): 144 s on 16 vCPUs (AMD EPYC).", "RPBE stresses of the perfect crystal, for its lattice, in the DFT code (1 atoms): 4 s on 16 vCPUs (AMD EPYC).", "RPBE single point, with a search for lower electronic states, in the DFT code, 3 runs (128 to 150 atoms): 20 to 27 s each on one H200.", "RPBE single point, with a search for lower electronic states, in the DFT code (128 atoms): 100 s on 16 vCPUs (AMD EPYC).", "PBEsol single point, with a search for lower electronic states, in the DFT code, 2 runs (150 atoms): 20 to 27 s each on one H100.", "RPBE single point, with a search for lower electronic states, in the DFT code, 2 runs (150 atoms): 20 to 33 s each on one H100.", "r²SCAN relaxation (150 atoms): 15 s on one H200.", "r²SCAN relaxation, 4 runs (150 to 151 atoms): 20 to 26 s each on one H100.", "r²SCAN single point, with a search for lower electronic states, in the DFT code, 2 runs (150 to 151 atoms): 70 to 71 s each on one H100."]}